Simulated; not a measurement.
{"series": "N at the grain boundaries of Ru (hcp)", "what_changes": "the boundary", "about": "These values are gathered from the members' own records, and the series may have further members that aren't given here. A pair of members is compared in the methods that have both. The methods disagree on it if two put it in opposite orders, each by more than any stated margin, and it's otherwise too close to tell if one is within that margin. Signs are counted likewise. A percentage is null where the mean size is within the margin. Agreement between methods doesn't show that they're right.", "quantities": [{"quantity": "segregation energy, in eV: the guest's lowest form at the boundary less its lowest in the bulk, so negative where it's bound", "methods_and_checks": ["r²SCAN relaxations, from a learned potential's search, with the other methods as single points on those structures, scaled to their own lattices. They're at 0 K, with one guest in a small periodic cell. In our tests on 14 cases in metals, twice the area moved the lowest segregation energy by 0.04 eV on average (6% of the mean size, and at most 0.20 eV), and the change in the work of separation by 0.05 eV on average (5% of the mean size, and at most 0.39 eV). Harder searches on other potentials found a form over 0.05 eV lower, in the bulk or at the boundary, in none of 40 random cases, and on the faces in 1 of 40. This sort missed its lab check, of segregation energies in metals. Differences between guests' enthalpies in one metal were off by 0.43 eV, or 139% of their measured size. The median of three of our higher-energy boundaries stood for a polycrystal. Ours is the lowest site's energy at 0 K, while a measurement is made hot, and averages over many sites."], "members": [{"member": "Σ13 (31-40)[0001] symmetric tilt boundary", "r²SCAN": -1.52, "PBEsol": -1.57, "RPBE": -1.39}, {"member": "(10-11)[1-210] symmetric tilt boundary", "r²SCAN": -0.69, "PBEsol": -0.7, "RPBE": -0.63}, {"member": "(11-22)[1-100] symmetric tilt boundary", "note": "In PBEsol, at the boundary, there's no value. Another form or spin state lies over 0.05 eV below r²SCAN's lowest there, in that method.", "r²SCAN": -0.66, "RPBE": -0.63}, {"member": "(10-13)[1-210] symmetric tilt boundary", "r²SCAN": -1.35, "PBEsol": -1.34, "RPBE": -1.26}, {"member": "(10-12)[1-210] symmetric tilt boundary", "r²SCAN": -1.08, "PBEsol": -1.06, "RPBE": -0.97}, {"member": "(11-21)[1-100] symmetric tilt boundary", "r²SCAN": -0.55, "PBEsol": -0.53, "RPBE": -0.52}, {"member": "(20-21)[1-210] symmetric tilt boundary", "r²SCAN": -1.26, "PBEsol": -1.32, "RPBE": -1.16}, {"member": "Σ7 (0001) twist boundary", "r²SCAN": -1.51, "PBEsol": -1.51, "RPBE": -1.38}, {"member": "Σ7 (21-30)[0001] symmetric tilt boundary", "r²SCAN": -1.74, "PBEsol": -1.74, "RPBE": -1.58}, {"member": "(11-23)[1-100] symmetric tilt boundary", "r²SCAN": -1.55, "PBEsol": -1.59, "RPBE": -1.42}, {"member": "(21-31) twin boundary", "r²SCAN": -1.7, "PBEsol": -1.74, "RPBE": -1.59}, {"member": "(11-24)[1-100] symmetric tilt boundary", "r²SCAN": -1.81, "PBEsol": -1.83, "RPBE": -1.67}], "agreement": {"margin": 0.05, "all methods": {"on_each_member's_sign": {"agree": 12, "disagree": 0}, "on_each_pair's_order": {"agree": 60, "disagree": 0, "too_close_to_tell": 6}}, "RPBE against r²SCAN": {"on_each_member's_sign": {"agree": 12, "disagree": 0}, "on_each_pair's_order": {"agree": 61, "disagree": 0, "too_close_to_tell": 5}, "mean_difference": 0.102, "mean_absolute_difference_as_percent_of_the_mean_size": 7.9, "mean_absolute_difference_in_changes_between_members_as_percent_of_their_mean_size": 9.4}, "PBEsol against r²SCAN": {"on_each_member's_sign": {"agree": 11, "disagree": 0}, "on_each_pair's_order": {"agree": 50, "disagree": 0, "too_close_to_tell": 5}, "mean_difference": -0.0155, "mean_absolute_difference_as_percent_of_the_mean_size": 1.8, "mean_absolute_difference_in_changes_between_members_as_percent_of_their_mean_size": 7.1}}}, {"quantity": "change in the ideal work of separation, in eV for each guest, when the boundary is parted into two free faces, with the guest in its lowest form on or just under either face", "methods_and_checks": ["r²SCAN relaxations, from a learned potential's search, with the other methods as single points on those structures, scaled to their own lattices. They're at 0 K, with one guest in a small periodic cell. In our tests on 14 cases in metals, twice the area moved the lowest segregation energy by 0.04 eV on average (6% of the mean size, and at most 0.20 eV), and the change in the work of separation by 0.05 eV on average (5% of the mean size, and at most 0.39 eV). Harder searches on other potentials found a form over 0.05 eV lower, in the bulk or at the boundary, in none of 40 random cases, and on the faces in 1 of 40. This sort passed its lab check, of the sign of a guest's effect on cohesion in metals. Most of those measurements are loose, and the size of the change is unchecked."], "members": [{"member": "Σ13 (31-40)[0001] symmetric tilt boundary", "note": "In r²SCAN and RPBE, on the faces, the cell without the guest is magnetic, which may be an artefact.", "r²SCAN": -1.18, "PBEsol": -1.21, "RPBE": -1.31}, {"member": "(10-11)[1-210] symmetric tilt boundary", "r²SCAN": -2.29, "PBEsol": -2.3, "RPBE": -2.21}, {"member": "(11-22)[1-100] symmetric tilt boundary", "note": "In PBEsol, at the boundary, there's no value. Another form or spin state lies over 0.05 eV below r²SCAN's lowest there, in that method. In r²SCAN, on the faces, the cell without the guest is magnetic, which may be an artefact.", "r²SCAN": -2.14, "RPBE": -2.13}, {"member": "(10-13)[1-210] symmetric tilt boundary", "note": "In r²SCAN, on the faces, the cell without the guest is magnetic, which may be an artefact.", "r²SCAN": -1.29, "PBEsol": -1.22, "RPBE": -1.41}, {"member": "(10-12)[1-210] symmetric tilt boundary", "r²SCAN": -1.68, "PBEsol": -1.62, "RPBE": -1.81}, {"member": "(11-21)[1-100] symmetric tilt boundary", "note": "In r²SCAN, on the faces, the cell without the guest is magnetic, which may be an artefact.", "r²SCAN": -2.17, "PBEsol": -2.17, "RPBE": -2.18}, {"member": "(20-21)[1-210] symmetric tilt boundary", "note": "In r²SCAN, on the faces, the cell without the guest is magnetic, which may be an artefact.", "r²SCAN": -1.65, "PBEsol": -1.6, "RPBE": -1.62}, {"member": "Σ7 (0001) twist boundary", "r²SCAN": -1.59, "PBEsol": -1.52, "RPBE": -1.64}, {"member": "Σ7 (21-30)[0001] symmetric tilt boundary", "note": "A form on the faces that relaxed about 0.1 eV lower isn't counted, since in it the guest and another defect lie apart. In r²SCAN, PBEsol and RPBE, on the faces, the cell without the guest is magnetic, which may be an artefact.", "r²SCAN": -0.97, "PBEsol": -1.07, "RPBE": -1.14}, {"member": "(11-23)[1-100] symmetric tilt boundary", "note": "In r²SCAN, on the faces, the cell without the guest is magnetic, which may be an artefact.", "r²SCAN": -1.38, "PBEsol": -1.35, "RPBE": -1.44}, {"member": "(21-31) twin boundary", "note": "In r²SCAN, on the faces, the cell without the guest is magnetic, which may be an artefact.", "r²SCAN": -1.19, "PBEsol": -1.27, "RPBE": -1.3}, {"member": "(11-24)[1-100] symmetric tilt boundary", "note": "In r²SCAN, on the faces, the cell without the guest is magnetic, which may be an artefact.", "r²SCAN": -0.93, "PBEsol": -0.95, "RPBE": -1.09}], "agreement": {"margin": 0.05, "all methods": {"on_each_member's_sign": {"agree": 12, "disagree": 0}, "on_each_pair's_order": {"agree": 57, "disagree": 0, "too_close_to_tell": 9}}, "RPBE against r²SCAN": {"on_each_member's_sign": {"agree": 12, "disagree": 0}, "on_each_pair's_order": {"agree": 59, "disagree": 0, "too_close_to_tell": 7}, "mean_difference": -0.0683, "mean_absolute_difference_as_percent_of_the_mean_size": 5.7, "mean_absolute_difference_in_changes_between_members_as_percent_of_their_mean_size": 17.4}, "PBEsol against r²SCAN": {"on_each_member's_sign": {"agree": 11, "disagree": 0}, "on_each_pair's_order": {"agree": 50, "disagree": 0, "too_close_to_tell": 5}, "mean_difference": 0.00364, "mean_absolute_difference_as_percent_of_the_mean_size": 3.2, "mean_absolute_difference_in_changes_between_members_as_percent_of_their_mean_size": 13.3}}}]}